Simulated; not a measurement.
{"material": "P6/mmm YSi₂(10-10) on I-42d AgInTe₂(001)", "family": "metals on semiconductors and insulators", "design": {"substrate": "AgInTe2", "film": "YSi2 P6/mmm", "fit": 1}, "method": "One abrupt interface between two stoichiometric slabs in vacuum, at 0 K, with the film strained to the substrate. Indices are on the axes of each space group's standard setting. Each crystal was relaxed beforehand in r²SCAN+rVV10 in VASP. The learned potential PET-MAD ranked its faces and endings, and with D3 chose the arrangement, and but for magnetic metals and some other magnets set the film's thinning and inner displacements and each slab's far face, which DFT holds as they are. r²SCAN+rVV10 in our DFT code (PAW, 480 eV, dipole correction) relaxed up to 6 Å on each side of the interface, and the same atoms of each slab alone, for up to three pairs of endings. The values are those of the pair with the highest work of separation less the cost of its two cuts, which is the potential's less what the bare slabs gain in DFT. Band edges are those of the unstrained bulk crystals in HSE06, plus any spin–orbit shift from r²SCAN in VASP, lined up by the atoms' potentials in each slab's middle, and followed to the interface along any field there.", "check_against_measurements": {"summary": "The barriers were compared with published measurements on 249 pairs, whatever face was measured and with a pair's two barriers related by its measured gap, and were 0.45 eV off for electrons and 0.53 for holes (root mean square), with the largest misses on wide gaps. Their differences between two substrates under one metal beat predicting none, though for electrons only narrowly without the gaps of over 5 eV, but those between two metals on one substrate didn't: they were 0.44 eV off against 0.38, though 70% of those measured at 0.2 eV or more had the right sign. The works were compared with those of 62 pairs, mostly from liquid drops on ceramics or glass and then raised by 28% (the median by which the solid metals' calculated surface energies exceed their liquids' measured surface tensions), and were 0.76 J/m² too high on average, most of all on nitrides, SiC and diamond, and their differences were worse than predicting none (1.04 against 0.54 J/m²). The dipole is unchecked. Where two metals' barriers were calculated to differ by 0.65 eV or more, the measured difference was typically a third of that, so a ranking of metals is the calculation's, and may not hold in real contacts. The 25 electron barriers that were calculated at 0.6 eV or less, with 1.5 eV or more for holes, were 0.5 eV too low on average. About a fifth of the library was added after this comparison: most of its magnets, ordered alloys and semimetals, every crystal of over 24 atoms, and those with Pr, Nd or a noble gas. Eleven electron barriers with those metals, seven of them Cr's, were then 0.77 eV off, or 0.43 without Cr on BN, which was 2.2 eV too low. Three more were stopped unfinished.", "properties": {"electron barrier": {"bar": "missed, with an error in a change of substrate of 0.63 eV, against a bar of 0.40 and 1.31 for predicting no change", "least_change_taken_as_resolved": "0.65 eV"}, "hole barrier": {"bar": "missed, with an error in a change of substrate of 0.80 eV, against a bar of 0.40 and 1.71 for predicting no change", "least_change_taken_as_resolved": "0.8 eV"}}, "failed": {"a barrier's change between two metals on one substrate": "an error of 0.44 eV, against a bar of 0.40 and 0.38 for predicting no change", "work of separation": "an error in a change of 1.04 J/m², against a bar of 0.45 and 0.54 for predicting no change"}}, "known_limit": "Against measurements of liquid metals on crystals with a gap, this method's works of separation did worse than predicting no change. They are those of ideal, clean faces, and can be many times the measured ones, above all on diamond, SiC and nitrides. Our DFT code often warns that a k-mesh, which is shifted off Γ, lacks the crystal's symmetry. For 107 bulk crystals with that warning, the HSE06 gaps were within 0.1 eV of VASP's. Its effect on the slabs is untested.", "warnings": ["Nothing tests how far the two crystals would react in time, or whether this interface could be grown. Other faces, endings or oxygen contents can give very different values."], "caution": "Some of these results are doubtful; see the notes after them.", "substrate": {"formula": "AgInTe2", "space_group": "I-42d", "lattice_lengths_A": [6.496, 6.496, 12.691], "face": "(001)", "cells_in_the_ending": 1, "outer_planes_before_relaxing": "Te, AgIn at 1.6 Å (the cut goes through a plane of Te₂, and leaves it partly filled, with Te)", "on_the_relaxed_bare_face": "each element's outermost atom lies at a depth of 0.0 Å for Te, 1.9 Å for Ag and 2.1 Å for In", "hse06_gap_eV": 0.8, "r2scan_rvv10_gap_without_spin_orbit_coupling_eV": 0.55, "spin_orbit_coupling_included": true, "bare_ionisation_energy_eV": 5.77, "bare_electron_affinity_eV": 4.97}, "film": {"formula": "YSi2", "space_group": "P6/mmm", "lattice_lengths_A": [4.067, 4.067, 3.975], "face": "(10-10)", "cells_in_the_ending": 1, "outer_planes_before_relaxing": "Si, Y at 1.2 Å, Si at 2.3 Å", "on_the_relaxed_bare_face": "each element's outermost atom lies at a depth of 0.0 Å for Si and 1.1 Å for Y", "note": "The lattice lengths are the unstrained crystal's, and the bare levels the strained film's.", "bare_work_function_eV": 4.65}, "fit": "5 cells of YSi₂(10-10) on 2 of AgInTe₂(001), with [1-21-6] along [110], in 84.4 Å² and 116 atoms; the film is strained by +3.4% and +1.0% in the plane and −1.8% along its normal", "values": {"electron_barrier_eV": 0.4, "hole_barrier_eV": 0.4, "work_of_separation_J_per_m2": 1.13, "shortest_distance_across_A": 2.46, "interface_dipole_eV": -0.72}, "standard_errors": {}, "definitions": {"electron_barrier_eV": "The substrate's conduction edge less the Fermi level.", "hole_barrier_eV": "The Fermi level less the substrate's valence edge.", "work_of_separation_J_per_m2": "The energy to part the interface into two relaxed slabs, with the film still strained.", "shortest_distance_across_A": "The shortest distance between an atom of the substrate and one of the film.", "interface_dipole_eV": "How far joining raises the film's levels against the substrate's, from where a common vacuum level puts them."}, "search": ["the learned potential PET-MAD, with D3's dispersion, relaxed 32 placings, and has a work of separation of 1.11 J/m² for this one", "AgInTe₂ ends, before relaxing and in one cell of its face, in Te, AgIn at 1.6 Å (the cut goes through a plane of Te₂, and leaves it partly filled, with Te)", "YSi₂ ends, before relaxing and in one cell of its face, in Si, Y at 1.2 Å, Si at 2.3 Å"], "other_endings": [], "bonding": "shortest distance across 2.46 Å (Si–Ag, the film's atom first); contacts within 1.17 times their covalent radii and 0.7 Å of both atoms' shortest: Si–Ag 4.7 per nm² at 2.46–2.61 Å, Si–Te 4.7 per nm² at 2.58–2.74 Å, Si–In 2.4 per nm² at 2.65–2.88 Å, Y–Te 3.6 per nm² at 3.14–3.26 Å, Y–In 1.2 per nm² at 3.45 Å", "structure": {"cell_A": [[6.496, 6.496, 0.0], [-6.496, 6.496, 0.0], [0.0, 0.0, 50.4]], "symbols": "Te Ag In Te Te Ag In Te Te Ag In Te Te Ag In Te Te Ag In Te Te Ag In Te Te Ag In Te Te Ag In Te Te Ag In Te Te Ag In Te Te Ag In Te Te Ag In Te Te Ag In Te Te Ag In Te Si Y Si Si Y Si Si Y Si Si Y Si Si Y Si Si Y Si Si Y Si Si Y Si Si Y Si Si Y Si Si Y Si Si Y Si Si Y Si Si Y Si Si Y Si Si Y Si Si Y Si Si Y Si Si Y Si Si Y Si", "substrate_atoms": 56, "positions_from_the_learned_potential_A": [[4.59, 5.43, 7.42], [-2.35, 10.09, 9.29], [5.99, 6.09, 9.58], [1.65, 4.73, 10.73], [-1.73, 8.14, 11.04], [3.06, 6.34, 12.48], [0.05, 9.76, 12.52], [4.87, 4.9, 14.08], [-4.87, 8.09, 14.08], [0.0, 0.0, 15.67], [3.25, 3.25, 15.67], [-1.6, 8.12, 17.25], [1.6, 4.87, 17.25], [0.0, 3.25, 18.84], [-3.25, 6.5, 18.84], [1.62, 1.65, 20.42], [-1.62, 11.34, 20.42], [3.25, 3.25, 22.01], [0.0, 0.0, 22.01], [1.65, 4.87, 23.6], [-1.65, 8.12, 23.6], [-3.2, 6.4, 25.23], [-0.05, 3.34, 25.18], [-1.47, 11.47, 26.77], [1.6, 1.6, 26.74], [-0.14, 1.1, 28.91], [-2.83, 9.48, 28.17], [1.45, 4.92, 29.09], [-1.9, 5.43, 7.42], [-2.35, 3.6, 9.29], [-0.51, 6.09, 9.58], [1.65, 11.23, 10.73], [4.76, 8.14, 11.04], [-3.43, 6.34, 12.48], [0.05, 3.26, 12.52], [-1.62, 4.9, 14.08], [1.62, 8.09, 14.08], [0.0, 6.5, 15.67], [3.25, 9.74, 15.67], [-1.6, 1.62, 17.25], [1.6, 11.37, 17.25], [0.0, 9.74, 18.84], [3.25, 6.5, 18.84], [1.62, 8.15, 20.42], [-1.62, 4.84, 20.42], [-3.25, 3.25, 22.01], [0.0, 6.5, 22.01], [-4.84, 4.87, 23.6], [4.84, 8.12, 23.6], [3.27, 6.43, 25.2], [0.02, 9.75, 25.13], [-1.64, 4.85, 26.89], [1.57, 8.05, 26.75], [-0.01, 7.77, 28.98], [3.99, 8.89, 28.22], [1.36, 11.3, 29.1], [0.03, 7.56, 42.98], [-1.28, 10.15, 41.9], [-3.87, 8.85, 40.71], [-1.92, 8.21, 39.54], [3.27, 4.3, 38.35], [-1.92, 8.2, 37.24], [0.02, 7.56, 36.11], [-1.27, 10.15, 34.97], [-3.82, 8.81, 33.8], [-1.9, 8.23, 32.57], [3.29, 4.27, 31.6], [-2.1, 8.05, 30.25], [3.92, 6.26, 42.98], [2.62, 8.85, 41.9], [0.02, 7.55, 40.71], [1.98, 6.91, 39.54], [0.67, 9.5, 38.35], [1.97, 6.9, 37.24], [3.92, 6.26, 36.11], [2.61, 8.84, 34.98], [-0.0, 7.55, 33.79], [1.96, 6.89, 32.66], [0.62, 9.51, 31.57], [2.14, 7.13, 30.38], [1.33, 11.45, 42.98], [0.02, 1.06, 41.9], [3.92, 6.25, 40.71], [-0.62, 12.11, 39.54], [4.57, 8.2, 38.35], [-0.63, 12.1, 37.24], [1.32, 11.45, 36.11], [0.03, 1.06, 34.98], [3.95, 6.25, 33.79], [-0.6, 12.13, 32.63], [4.61, 8.2, 31.51], [-0.92, 12.06, 30.31], [-1.27, 3.66, 42.98], [-2.58, 6.26, 41.9], [1.32, 11.45, 40.71], [-3.22, 4.31, 39.54], [-4.52, 6.9, 38.35], [-3.22, 4.31, 37.24], [-1.27, 3.66, 36.11], [-2.58, 6.25, 34.97], [1.31, 11.44, 33.78], [-3.26, 4.27, 32.64], [-4.49, 6.88, 31.54], [-2.94, 4.26, 30.33], [-3.87, 8.85, 42.98], [1.32, 4.96, 41.9], [-1.27, 3.65, 40.71], [0.68, 3.01, 39.54], [-0.62, 5.6, 38.35], [0.67, 3.01, 37.24], [-3.87, 8.85, 36.11], [1.32, 4.96, 34.99], [-1.32, 3.68, 33.79], [0.7, 3.05, 32.74], [-0.65, 5.63, 31.54], [0.66, 2.86, 30.49]], "relaxed_positions_A": [[4.59, 5.43, 7.42], [-2.35, 10.09, 9.29], [5.99, 6.09, 9.58], [1.65, 4.73, 10.73], [-1.73, 8.14, 11.04], [3.06, 6.34, 12.48], [0.05, 9.76, 12.52], [4.87, 4.9, 14.08], [-4.87, 8.09, 14.08], [0.0, 0.0, 15.67], [3.25, 3.25, 15.67], [-1.6, 8.12, 17.25], [1.6, 4.87, 17.25], [0.0, 3.25, 18.84], [-3.25, 6.5, 18.84], [1.62, 1.65, 20.42], [-1.62, 11.34, 20.42], [3.25, 3.25, 22.01], [0.0, 0.0, 22.01], [1.65, 4.87, 23.6], [-1.65, 8.12, 23.6], [-3.21, 6.43, 25.23], [-0.04, 3.33, 25.2], [-1.47, 11.51, 26.75], [1.63, 1.63, 26.76], [-0.15, 1.06, 28.92], [-2.83, 9.57, 28.23], [1.38, 4.95, 29.14], [-1.9, 5.43, 7.42], [-2.35, 3.6, 9.29], [-0.51, 6.09, 9.58], [1.65, 11.23, 10.73], [4.76, 8.14, 11.04], [-3.43, 6.34, 12.48], [0.05, 3.26, 12.52], [-1.62, 4.9, 14.08], [1.62, 8.09, 14.08], [0.0, 6.5, 15.67], [3.25, 9.74, 15.67], [-1.6, 1.62, 17.25], [1.6, 11.37, 17.25], [0.0, 9.74, 18.84], [3.25, 6.5, 18.84], [1.62, 8.15, 20.42], [-1.62, 4.84, 20.42], [-3.25, 3.25, 22.01], [0.0, 6.5, 22.01], [-4.84, 4.87, 23.6], [4.84, 8.12, 23.6], [3.27, 6.45, 25.17], [0.02, 9.75, 25.16], [-1.66, 4.84, 26.87], [1.56, 8.03, 26.76], [-0.0, 7.82, 29.04], [3.98, 8.89, 28.23], [1.35, 11.26, 29.11], [0.05, 7.55, 42.96], [-1.26, 10.15, 41.89], [-3.85, 8.84, 40.69], [-1.9, 8.2, 39.52], [3.29, 4.3, 38.33], [-1.91, 8.2, 37.22], [0.04, 7.55, 36.09], [-1.28, 10.15, 34.95], [-3.86, 8.82, 33.81], [-1.92, 8.25, 32.58], [3.25, 4.29, 31.64], [-2.13, 8.02, 30.26], [3.94, 6.25, 42.96], [2.64, 8.85, 41.89], [0.04, 7.54, 40.69], [2.0, 6.9, 39.52], [0.69, 9.5, 38.33], [1.99, 6.9, 37.22], [3.94, 6.25, 36.09], [2.6, 8.83, 34.98], [-0.03, 7.56, 33.81], [1.94, 6.89, 32.69], [0.61, 9.53, 31.63], [2.13, 7.19, 30.4], [1.35, 11.45, 42.96], [0.04, 1.05, 41.89], [3.94, 6.25, 40.69], [-0.6, 12.1, 39.52], [4.59, 8.2, 38.33], [-0.61, 12.09, 37.22], [1.34, 11.45, 36.09], [0.03, 1.07, 34.96], [3.95, 6.27, 33.79], [-0.6, 12.12, 32.64], [4.61, 8.2, 31.56], [-0.95, 12.07, 30.34], [-1.25, 3.65, 42.96], [-2.56, 6.25, 41.89], [1.34, 11.44, 40.69], [-3.2, 4.3, 39.52], [-4.5, 6.9, 38.33], [-3.2, 4.3, 37.22], [-1.26, 3.65, 36.09], [-2.54, 6.26, 34.94], [1.33, 11.47, 33.79], [-3.27, 4.26, 32.64], [-4.5, 6.86, 31.57], [-2.91, 4.32, 30.33], [-3.85, 8.85, 42.96], [1.34, 4.95, 41.89], [-1.26, 3.65, 40.69], [0.7, 3.0, 39.52], [-0.61, 5.6, 38.33], [0.69, 3.0, 37.22], [-3.85, 8.85, 36.09], [1.34, 4.97, 35.0], [-1.32, 3.67, 33.8], [0.68, 3.07, 32.72], [-0.63, 5.65, 31.61], [0.66, 2.82, 30.47]], "largest_force_eV_per_A": 0.014}, "notes_on_the_results": {"warnings": ["AgInTe₂'s bare levels, and so the dipole, are those of its partly filled plane, and may be far from a real surface's. So may the line-up, where the crystals hardly bond.", "The joined cell has rearranged, moving an atom of Ag in AgInTe₂ by 1.5 Å, and another search could end elsewhere.", "The crystals have begun to react or mix, and the values include that. These atoms have lost at least half of their shortest bonds to their own crystal, and are bonded to the other: 1 Te of AgInTe₂ (from In to Si)."]}, "run_times": ["structure search with the learned potential PET-MAD and D3 (116 atoms): 267 s on 16 vCPUs (AMD EPYC).", "r²SCAN+rVV10 potentials and edges of a bulk crystal in our DFT code (8 atoms): 6 s on 16 vCPUs (AMD EPYC).", "HSE06 band edges of a bulk crystal in our DFT code (8 atoms): 16 s on 16 vCPUs (AMD EPYC).", "r²SCAN+rVV10 relaxation of a slab in our DFT code, 3 runs (56 to 116 atoms): 55 to 438 s each on 16 vCPUs (AMD EPYC, Intel Xeon).", "r²SCAN+rVV10 single point of a slab in our DFT code, 3 runs (56 to 116 atoms): 79 to 563 s each on 16 vCPUs (AMD EPYC, Intel Xeon)."]}